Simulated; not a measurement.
{"reaction": "AlH(CH3)2 + SiHCl3 → AlH(SiCl3)(CH3) + CH4", "what": "Silylation in the gas: the SiCl3 of SiHCl3 takes the place of CH3 on Al, and that leaves with its H.", "about": "One reaction of two uncharged molecules in the gas. The first is a precursor for atomic layer or chemical vapour deposition, a fragment of one or the product of its earlier exchanges, and the other a co-reactant, etchant, by-product or radical that it may meet. Such reactions run where doses overlap, and are only analogues of those on a surface. The reaction was listed by rule, so the same pair may react faster in another way, and its molecules may never have been made. Each is taken as a monomer, though some, such as BH3 and many of Al's, dimerise. Formulas show which atoms are joined, and no multiple bonds.", "method": {"program": "PySCF 2.15.1, in Gaussian basis sets with density fitting. Elements beyond Kr have scalar-relativistic core potentials, and lighter ones no relativity.", "search": "The learned potential OrbMol-v2 searched each molecule's shapes, conformers and spins. It sought the path from random guesses with the bonds half made, and by drawing the free molecules together, and followed each saddle down on both sides. Isomers of one complex are taken to interconvert freely.", "structures": "The lowest few forms of each molecule and the lowest path's saddles were relaxed in ωB97X-D3(BJ), in def2-TZVP with def2-SVP on C and H. So were that path's intermediates, and the reactants' complex and the deepest one where the potential binds them by over 34 kJ/mol, in one whole spin. That functional also gave the harmonic vibrations (by finite differences), the dipoles, the Mayer bond orders and the Hirshfeld charges, whose free atoms are spherical, spin-restricted Hartree–Fock ones.", "energies": "Single points on those structures in def2-TZVPD, with no counterpoise correction. ωB97M-V is the main method, and each molecule has the spin that is lowest in it. Open shells are unrestricted, and so is a singlet saddle, pair's complex or molecule with a partly filled d shell, where ωB97X-D3(BJ) finds that lower. Those states were tested for stability only in that functional, from which the others start. The d⁰ molecules of Cr, Ru and Os were tested too, unless a doubt says otherwise, but are taken as open shells only where all four functionals prefer that by 8 kJ/mol or more, since exact exchange favours it. Other singlet molecules are restricted and untested. r²SCAN has no exact exchange, and usually puts barriers too low. Spin–orbit coupling is left out, but for the levels of free O, OH and halogen atoms, which are from separate first-order PBE0 runs in our DFT code.", "CCSD(T)": "On restricted Hartree–Fock orbitals with a frozen core, in def2-TZVPP, plus MP2's change on going to def2-QZVPP. It isn't extrapolated to a complete basis. Transition metals' outer s and p shells, and the d shells of Ga to Br and In to I, are correlated in these valence bases with no counterpoise correction, which overbinds their saddles and complexes (by up to 26 kJ/mol, or 39%, in a few tests in MP2).", "thermal_terms": "Ideal gases at 1 bar, of rigid rotors with unscaled harmonic vibrations, each in one conformer. The entropy of modes under about 100 cm⁻¹ is damped by Grimme's formula. All the methods share these terms.", "rates": "Transition-state theory from the free reactants over each saddle, with Eckart's tunnelling. That is in series with their meeting, as hard spheres 5 Å across, and with the products' parting, by detailed balance with such a meeting (or for a single product, with its falling apart at kT/h). They're forward rates, in the limit of high pressure, with any complex in a steady state. An error of 10 kJ/mol changes one eightfold at 300 °C. The shared entropies' error can be tenfold too, and isn't in the spread."}, "known_errors": ["Against measurements on small molecules, ωB97M-V missed three of our five marks. Its reaction enthalpies are off by 7 kJ/mol on average (8%) in 27 cases with no transition metal, which passed, and by 20 (24%) in 14 with one, which missed. Its 16 rates of abstraction are off threefold on average, which passed. Its 12 other rates are off twentyfold, and their changes between like cases by 106%, which missed. The worst are its only two of transition metals: Ti(NMe2)4 with NH3 is ten million times too slow, for no known reason, and Fe(CO)4 with H2, which changes spin, 20,000 times too fast. Its 20 activation energies are off by 7 kJ/mol (42%), which missed. In that order CCSD(T), which lacks that Ti case, is off by 6%, 16%, elevenfold, eightfold and 21%. Four more cases have no calculated rate. Nearly all the rates are of silanes and germanes, and none is of Mo, W, Ru, Rh or Ir, nor of an exchange between centres, a silylation, an addition to an oxo or a transfer of O.", "In 47 random cases with a rate, most of them small, a separate search from other random starts gave one over ten times higher in 1 (2%), by 300,000 times, and over ten times lower in 2.", "DFT refines only the potential's lowest saddle for a stage, unless that fails. "], "molecules": {"AlH(CH3)2": {"spin": "singlet", "reacting_bonds": ["Al–C 1.95 Å, order 1.06"], "charges_e": ["Al +0.55"], "dipole_D": 0.75, "symmetry_number": 2}, "SiHCl3": {"spin": "singlet", "reacting_bonds": ["H–Si 1.47 Å, order 0.94"], "dipole_D": 0.83, "symmetry_number": 3}, "AlH(SiCl3)(CH3)": {"spin": "singlet", "reacting_bonds": ["Al–Si 2.44 Å, order 0.82"], "charges_e": ["Al +0.49"], "dipole_D": 2.79, "symmetry_number": 1}, "CH4": {"spin": "singlet", "reacting_bonds": ["H–C 1.10 Å, order 1.00"], "dipole_D": 0.0, "symmetry_number": 12}}, "reaction_enthalpy_at_298_K_kJ_mol": {"ωB97M-V": -5.3, "PW6B95-D3(BJ)": -17.3, "PBE0-D3(BJ)": -20.8, "r²SCAN-D4": -12.9, "CCSD(T)": -9.2, "range": "15.5 kJ/mol, 118% of their mean size", "signs": "agree"}, "of_which_zero_point_kJ_mol": 4.5, "reaction_entropy_at_298_K_J_mol_K": -16.3, "ωB97M-V_reaction_free_energy_at_1_bar_kJ_mol": {"100 °C": 1.3, "200 °C": 3.8, "300 °C": 6.4, "400 °C": 9.2}, "paths": [{"whole_spin": "singlet", "tries": 128, "path": "The lowest found. A lower one may exist.", "stages": [{"imaginary_mode_cm-1": "1327i", "enthalpy_over_the_free_reactants_at_298_K_kJ_mol": {"ωB97M-V": 125.2, "PW6B95-D3(BJ)": 109.3, "PBE0-D3(BJ)": 93.4, "r²SCAN-D4": 93.0, "CCSD(T)": 128.9, "range": "35.9 kJ/mol, 33% of their mean size", "signs": "agree"}, "of_which_zero_point_kJ_mol": 1.1, "entropy_at_298_K_J_mol_K": -161.2, "parting": ["Al–C 2.10 Å, order 0.69", "H–Si 1.82 Å, order 0.41"], "forming": ["Al–Si 2.65 Å, order 0.36", "H–C 1.52 Å, order 0.30"], "other_bonds_between_the_two": ["Al–H 1.67 Å, order 0.28"], "charge_on_the_first_reactants_atoms_e": 0.05, "structure_Å": "Al 0.00 0.00 0.00; C 1.80 0.23 0.67; H 1.80 0.55 1.73; H 2.35 1.00 0.10; H 2.38 -0.70 0.61; C -1.24 1.61 0.52; H -1.07 2.14 1.47; H -0.78 2.24 -0.27; H -2.31 1.57 0.30; H -0.58 -0.73 -1.27; Cl -3.05 -1.96 1.93; Si -1.08 -1.39 1.97; H -1.19 0.23 1.15; Cl -0.65 -0.75 3.87; Cl 0.05 -3.06 1.63"}]}], "rates": {"°C": [100, 200, 300, 400], "log10_rate_constant_cm3_per_molecule_and_s": {"ωB97M-V": [-31.8, -28.3, -25.9, -24.1], "PW6B95-D3(BJ)": [-29.6, -26.5, -24.4, -22.9], "PBE0-D3(BJ)": [-27.4, -24.8, -23.0, -21.7], "r²SCAN-D4": [-27.3, -24.7, -22.9, -21.6], "CCSD(T)": [-32.4, -28.7, -26.2, -24.4], "range": [5.1, 4.0, 3.3, 2.8]}, "ωB97M-V_log10_chance_per_collision": [-22.4, -18.9, -16.5, -14.8], "ωB97M-V_limited_at_300_°C_by": "a saddle", "ωB97M-V_tunnelling_factor_at_the_highest_saddle": [4.0, 2.2, 1.7, 1.4]}, "run_times": ["search over shapes, conformers and spins, with the learned potential OrbMol-v2, 4 runs (5 to 10 atoms): 9 to 17 s each on 4 vCPUs (AMD EPYC, Intel Xeon).", "ωB97X-D3(BJ) relaxations and vibrations, and single points in four functionals, in PySCF, 2 runs (5 to 10 atoms): 15 to 106 s each on 4 vCPUs (AMD EPYC).", "ωB97X-D3(BJ) relaxations and vibrations, and single points in four functionals, in PySCF, 2 runs (5 to 10 atoms): 83 to 332 s each on 8 vCPUs (AMD EPYC, Intel Xeon).", "search for a reaction's path, with the learned potential OrbMol-v2, 2 runs (15 atoms): 242 to 296 s each on 16 vCPUs (AMD EPYC, Intel Xeon).", "ωB97X-D3(BJ) saddle search and vibrations, and single points in four functionals, in PySCF (15 atoms): 764 s on 8 vCPUs (AMD EPYC).", "CCSD(T) in a triple-zeta basis, and MP2 in that and a quadruple-zeta one, in PySCF, 2 runs (10 to 15 atoms): 478 to 1,392 s each on 16 vCPUs (AMD EPYC).", "CCSD(T) in a triple-zeta basis, and MP2 in that and a quadruple-zeta one, in PySCF, 3 runs (5 to 10 atoms): 7 to 158 s each on 4 vCPUs (AMD EPYC)."]}